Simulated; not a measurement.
{"material": "Pm-3m YPt₃(110) on F-43m SiGe(110)", "family": "metals on semiconductors and insulators", "design": {"substrate": "SiGe", "film": "YPt3", "fit": 1}, "method": "One abrupt interface between two stoichiometric slabs in vacuum, at 0 K, with the film strained to the substrate. Indices are on the axes of each space group's standard setting. Each crystal was relaxed beforehand in r²SCAN+rVV10 in VASP. The learned potential PET-MAD ranked its faces and endings, and with D3 chose the arrangement, and but for magnetic metals and some other magnets set the film's thinning and inner displacements and each slab's far face, which DFT holds as they are. r²SCAN+rVV10 in our DFT code (PAW, 480 eV, dipole correction) relaxed up to 6 Å on each side of the interface, and the same atoms of each slab alone, for up to three pairs of endings. The values are those of the pair with the highest work of separation less the cost of its two cuts, which is the potential's less what the bare slabs gain in DFT. Band edges are those of the unstrained bulk crystals in HSE06, plus any spin–orbit shift from r²SCAN in VASP, lined up by the atoms' potentials in each slab's middle, and followed to the interface along any field there.", "check_against_measurements": {"summary": "The barriers were compared with published measurements on 249 pairs, whatever face was measured and with a pair's two barriers related by its measured gap, and were 0.45 eV off for electrons and 0.53 for holes (root mean square), with the largest misses on wide gaps. Their differences between two substrates under one metal beat predicting none, though for electrons only narrowly without the gaps of over 5 eV, but those between two metals on one substrate didn't: they were 0.44 eV off against 0.38, though 70% of those measured at 0.2 eV or more had the right sign. The works were compared with those of 62 pairs, mostly from liquid drops on ceramics or glass and then raised by 28% (the median by which the solid metals' calculated surface energies exceed their liquids' measured surface tensions), and were 0.76 J/m² too high on average, most of all on nitrides, SiC and diamond, and their differences were worse than predicting none (1.04 against 0.54 J/m²). The dipole is unchecked. Where two metals' barriers were calculated to differ by 0.65 eV or more, the measured difference was typically a third of that, so a ranking of metals is the calculation's, and may not hold in real contacts. The 25 electron barriers that were calculated at 0.6 eV or less, with 1.5 eV or more for holes, were 0.5 eV too low on average. About a fifth of the library was added after this comparison: most of its magnets, ordered alloys and semimetals, every crystal of over 24 atoms, and those with Pr, Nd or a noble gas. Eleven electron barriers with those metals, seven of them Cr's, were then 0.77 eV off, or 0.43 without Cr on BN, which was 2.2 eV too low. Three more were stopped unfinished.", "properties": {"electron barrier": {"bar": "missed, with an error in a change of substrate of 0.63 eV, against a bar of 0.40 and 1.31 for predicting no change", "least_change_taken_as_resolved": "0.65 eV"}, "hole barrier": {"bar": "missed, with an error in a change of substrate of 0.80 eV, against a bar of 0.40 and 1.71 for predicting no change", "least_change_taken_as_resolved": "0.8 eV"}}, "failed": {"a barrier's change between two metals on one substrate": "an error of 0.44 eV, against a bar of 0.40 and 0.38 for predicting no change", "work of separation": "an error in a change of 1.04 J/m², against a bar of 0.45 and 0.54 for predicting no change"}}, "known_limit": "Against measurements of liquid metals on crystals with a gap, this method's works of separation did worse than predicting no change. They are those of ideal, clean faces, and can be many times the measured ones, above all on diamond, SiC and nitrides. Our DFT code often warns that a k-mesh, which is shifted off Γ, lacks the crystal's symmetry. For 107 bulk crystals with that warning, the HSE06 gaps were within 0.1 eV of VASP's. Its effect on the slabs is untested.", "warnings": ["Nothing tests how far the two crystals would react in time, or whether this interface could be grown. Other faces, endings or oxygen contents can give very different values."], "caution": "Some of these results are doubtful; see the notes after them.", "substrate": {"formula": "SiGe", "space_group": "F-43m", "lattice_lengths_A": [5.53, 5.53, 5.53], "face": "(110)", "cells_in_the_ending": 1, "outer_planes_before_relaxing": "SiGe, SiGe at 2.0 Å", "on_the_relaxed_bare_face": "each element's outermost atom lies at a depth of 0.0 Å for Ge and 0.8 Å for Si", "hse06_gap_eV": 1.01, "r2scan_rvv10_gap_without_spin_orbit_coupling_eV": 0.72, "spin_orbit_coupling_included": true, "bare_ionisation_energy_eV": 5.18, "bare_electron_affinity_eV": 4.17}, "film": {"formula": "YPt3", "space_group": "Pm-3m", "lattice_lengths_A": [4.088, 4.088, 4.088], "face": "(110)", "cells_in_the_ending": 1, "outer_planes_before_relaxing": "Pt₂, YPt at 1.4 Å, Pt₂ at 2.9 Å", "on_the_relaxed_bare_face": "each element's outermost atom lies at a depth of 0.0 Å for Pt and 1.4 Å for Y", "note": "The lattice lengths are the unstrained crystal's, and the bare levels the strained film's.", "bare_work_function_eV": 5.21}, "fit": "1 cell of YPt₃(110) on 1 of SiGe(110), with [001] along [1-10], in 21.6 Å² and 42 atoms; the film is strained by −4.3% and −4.3% in the plane and +5.2% along its normal", "values": {"electron_barrier_eV": 0.77, "hole_barrier_eV": 0.24, "work_of_separation_J_per_m2": 3.9, "shortest_distance_across_A": 2.24, "interface_dipole_eV": 0.27}, "standard_errors": {}, "definitions": {"electron_barrier_eV": "The substrate's conduction edge less the Fermi level.", "hole_barrier_eV": "The Fermi level less the substrate's valence edge.", "work_of_separation_J_per_m2": "The energy to part the interface into two relaxed slabs, with the film still strained.", "shortest_distance_across_A": "The shortest distance between an atom of the substrate and one of the film.", "interface_dipole_eV": "How far joining raises the film's levels against the substrate's, from where a common vacuum level puts them."}, "search": ["the learned potential PET-MAD, with D3's dispersion, relaxed 32 placings of 3 pairs of endings, and has a work of separation of 3.96 J/m² for this one", "SiGe ends, before relaxing and in one cell of its face, in SiGe, SiGe at 2.0 Å", "YPt₃ ends, before relaxing and in one cell of its face, in Pt₂, YPt at 1.4 Å, Pt₂ at 2.9 Å", "the far face of SiGe, away from the interface, is capped with hydrogen, which the count of atoms includes"], "other_endings": ["in the same DFT with YPt₃ ending in Pt, YPt at 1.4 Å, Pt₂ at 2.9 Å (the cut goes through a plane of Pt₂, and leaves it partly filled, with Pt), which ranks 0.56 J/m² behind: electron barrier 0.96 eV, hole barrier 0.04 eV, dipole −0.79 eV and work of separation 3.31 J/m², with a bare work function of 4.35 eV for YPt₃ and Pt–Si nearest across (its joined cell's furthest atom, of Si, moved 0.38 Å; less sure, for charge in r²SCAN's own bands and states deep in a bare slab's gap)", "in the same DFT with YPt₃ ending in YPt, Pt₂ at 1.4 Å, YPt at 2.9 Å, which ranks 1.57 J/m² behind: electron barrier 0.90 eV, hole barrier 0.11 eV, dipole −2.19 eV and work of separation 2.33 J/m², with a bare work function of 2.88 eV for YPt₃ and Pt–Si nearest across (its joined cell's furthest atom, of Y, moved 0.21 Å; less sure, for charge in r²SCAN's own bands and states deep in a bare slab's gap)"], "bonding": "shortest distance across 2.24 Å (Pt–Si, the film's atom first); contacts within 1.17 times their covalent radii and 0.7 Å of both atoms' shortest: Pt–Si 9.2 per nm² at 2.24–2.41 Å, Pt–Ge 9.2 per nm² at 2.52–2.55 Å", "structure": {"cell_A": [[3.911, 0.0, 0.0], [0.0, 5.53, 0.0], [0.0, 0.0, 50.4]], "symbols": "Ge Si Ge Si Ge Si Ge Si Ge Si Ge Si Ge Si Ge Si Ge Si Ge Si Ge Si Ge Si H H Y Pt Pt Pt Y Pt Pt Pt Y Pt Pt Pt Y Pt Pt Pt", "substrate_atoms": 26, "positions_from_the_learned_potential_A": [[1.96, 2.75, 8.82], [0.01, 1.4, 8.81], [0.01, 0.0, 10.74], [1.96, 4.15, 10.74], [1.96, 2.77, 12.7], [0.0, 1.38, 12.69], [0.0, 0.0, 14.65], [1.96, 4.15, 14.65], [1.96, 2.77, 16.61], [0.0, 1.38, 16.61], [0.0, 5.53, 18.56], [1.96, 4.15, 18.56], [1.96, 2.77, 20.52], [0.0, 1.38, 20.52], [0.0, 0.0, 22.47], [1.96, 4.15, 22.47], [1.96, 2.77, 24.43], [0.0, 1.38, 24.43], [3.91, 0.01, 26.4], [1.95, 4.16, 26.36], [1.95, 2.74, 28.27], [3.91, 1.37, 28.39], [3.9, 5.51, 30.34], [1.92, 3.93, 30.32], [1.96, 3.64, 7.57], [0.01, 0.52, 7.6], [3.91, 1.3, 42.83], [0.0, 4.06, 42.55], [1.95, 5.47, 41.33], [1.95, 2.65, 41.33], [3.91, 4.06, 39.68], [0.0, 1.3, 39.78], [1.96, 2.67, 38.2], [1.95, 5.45, 38.19], [3.91, 1.3, 36.66], [3.91, 4.06, 36.66], [1.95, 5.43, 35.14], [1.95, 2.68, 35.14], [3.91, 4.06, 33.58], [3.91, 1.27, 33.62], [1.95, 2.67, 32.16], [1.95, 0.1, 32.0]], "relaxed_positions_A": [[1.96, 2.75, 8.82], [0.01, 1.4, 8.81], [0.01, 0.0, 10.74], [1.96, 4.15, 10.74], [1.96, 2.77, 12.7], [0.0, 1.38, 12.69], [0.0, 0.0, 14.65], [1.96, 4.15, 14.65], [1.96, 2.77, 16.61], [0.0, 1.38, 16.61], [0.0, 5.53, 18.56], [1.96, 4.15, 18.56], [1.96, 2.77, 20.52], [0.0, 1.38, 20.52], [0.0, 0.0, 22.47], [1.96, 4.15, 22.47], [1.96, 2.77, 24.43], [0.0, 1.38, 24.43], [3.91, 0.01, 26.4], [1.95, 4.16, 26.37], [1.96, 2.73, 28.28], [3.91, 1.35, 28.39], [3.9, 5.51, 30.38], [1.88, 3.91, 30.34], [1.96, 3.64, 7.57], [0.01, 0.52, 7.6], [3.91, 1.31, 42.83], [0.01, 4.07, 42.55], [1.96, 5.48, 41.33], [1.96, 2.66, 41.33], [3.91, 4.07, 39.68], [0.01, 1.31, 39.78], [1.96, 2.68, 38.2], [1.96, 5.46, 38.2], [3.92, 1.31, 36.69], [3.92, 4.07, 36.65], [1.96, 5.45, 35.17], [1.96, 2.69, 35.15], [3.91, 4.08, 33.61], [3.92, 1.27, 33.67], [1.96, 2.69, 32.22], [1.96, 0.14, 31.98]], "largest_force_eV_per_A": 0.051}, "notes_on_the_results": {"warnings": ["Alone, the slab of SiGe has states deep in its gap, as a face that isn't fully reconstructed does. Its bare levels, the dipole and the work may therefore be far from a real surface's, and so may the line-up where the crystals hardly bond."]}, "run_times": ["structure search with the learned potential PET-MAD and D3 (42 atoms): 90 s on 16 vCPUs (AMD EPYC).", "r²SCAN+rVV10 potentials and edges of a bulk crystal in our DFT code (2 atoms): 3 s on 16 vCPUs (AMD EPYC).", "HSE06 band edges of a bulk crystal in our DFT code (2 atoms): 4 s on 16 vCPUs (AMD EPYC).", "r²SCAN+rVV10 relaxation of a slab in our DFT code, 7 runs (16 to 42 atoms): 31 to 149 s each on 16 vCPUs (Intel Xeon).", "r²SCAN+rVV10 single point of a slab in our DFT code, 7 runs (16 to 42 atoms): 25 to 103 s each on 16 vCPUs (Intel Xeon)."]}